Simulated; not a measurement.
{"series": "Pairs of an interstitial H with a defect on a site of C in 4H-SiC, at the charge +2", "what_changes": "the partner", "about": "These values are gathered from the members' own records, and the series may have further members that aren't given here. A pair of members is compared in the methods that have both. The methods disagree on it if two put it in opposite orders, each by more than any stated margin, and it's otherwise too close to tell if one is within that margin. Signs are counted likewise. A percentage is null where the mean size is within the margin. Agreement between methods doesn't show that they're right.", "quantities": [{"quantity": "the relaxation volume with the Fermi level tied to the conduction band's edge, in Å³", "methods_and_checks": ["Plane-wave PAW DFT, from supercells' stresses, with each method on its own lattice. Against measurements, and as a share of their mean size, HSE06 missed the volumes of 12 dopants in Si, Ge, GaAs and diamond by 20% on average, the pressure shifts of 16 levels in Si, Ge, GaAs and InP by 19%, and the traceless dipoles of 6 defects in Si and diamond by 26%, with every clear sign right. Most of those levels' shifts are largely the band's own. No other host was checked, and so no oxide or nitride."], "members": [{"member": "Cl on a site of C", "HSE06": 13.8, "DD-r²SCAN": 14.0, "r²SCAN": 14.2}, {"member": "N on a site of C", "note": "In the search this pair lay above its separated parts at every Fermi level, so it isn't bound, and would last only while they can't move.", "HSE06": 0.4, "DD-r²SCAN": 0.8, "r²SCAN": 0.9}, {"member": "P on a site of C", "note": "In the search this pair lay above its separated parts at every Fermi level, so it isn't bound, and would last only while they can't move.", "HSE06": 15.1, "DD-r²SCAN": 16.2, "r²SCAN": 17.1}], "agreement": {"margin": 0.7, "all methods": {"on_each_member's_sign": {"agree": 2, "disagree": 0, "too_close_to_tell": 1}, "on_each_pair's_order": {"agree": 3, "disagree": 0}}, "DD-r²SCAN against HSE06": {"on_each_member's_sign": {"agree": 2, "disagree": 0, "too_close_to_tell": 1}, "on_each_pair's_order": {"agree": 3, "disagree": 0}, "mean_difference": 0.567, "mean_absolute_difference_as_percent_of_the_mean_size": 5.8, "mean_absolute_difference_in_changes_between_members_as_percent_of_their_mean_size": 6.1}, "r²SCAN against HSE06": {"on_each_member's_sign": {"agree": 2, "disagree": 0, "too_close_to_tell": 1}, "on_each_pair's_order": {"agree": 3, "disagree": 0}, "mean_difference": 0.967, "mean_absolute_difference_as_percent_of_the_mean_size": 9.9, "mean_absolute_difference_in_changes_between_members_as_percent_of_their_mean_size": 10.9}}}]}